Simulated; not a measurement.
{"series": "Single impacts of Ar at 50 eV on bare monoclinic HfO₂(-111), along the normal", "what_changes": "the aim", "about": "These values are gathered from the members' own records, and the series may have further members that aren't given here. A pair of members is compared in the methods that have both. The methods disagree on it if two put it in opposite orders, each by more than any stated margin, and it's otherwise too close to tell if one is within that margin. Signs are counted likewise. A percentage is null where the mean size is within the margin. Agreement between methods doesn't show that they're right.", "quantities": [{"quantity": "the share of its energy that the projectile takes away, in %", "methods_and_checks": ["Each value is from one trajectory of a neutral atom into a slab at rest, by Born–Oppenheimer dynamics in VASP in the functional that is named. It hasn't been checked against measurements. The periodic cells are small, which can change what leaves and the damage. Such cells were tested against much larger ones with Ar, on a learned potential. Where either cell lost an atom off its top, both lost as many in about 70%. The counts of broken bonds differed by 28% of their mean. Bonds are judged by distance."], "members": [{"member": "a point 0.1 Å from the highest Hf atom", "note": "In r²SCAN: The Ar is reflected, and keeps 21.73 eV (43.5% of its energy). Nothing else leaves within 508 fs. No bond is left broken or new. Its own record lists a doubt.", "r²SCAN": 43.5}, {"member": "a point 0.1 Å from the highest atom, which is O", "note": "In r²SCAN: The Ar is reflected, and keeps 1.39 eV (2.8% of its energy). Nothing else leaves within 302 fs. Once relaxed, atoms of the slab that have moved by over 1 Å: 3 O (the deepest began 2.5 Å beneath the host's top), of which 2 took a like atom's place. The furthest move is 2.80 Å. Bonds between its remaining atoms that are broken: 3 Hf–O. New ones: 4 Hf–O (2.06 to 2.51 Å).", "r²SCAN": 2.8}, {"member": "a point 0.1 Å from the middle of the widest gap between the top atoms", "note": "In r²SCAN: The Ar is still trapped at the end, and once relaxed lies 2.5 Å beneath the host's top, 2.51 Å from the nearest O. Nothing leaves within 285 fs. Once relaxed, atoms of the slab that have moved by over 1 Å: 1 Hf and 4 O (the deepest began 4.1 Å beneath the host's top), of which 2 took a like atom's place. The furthest move is 5.28 Å. Bonds between its remaining atoms that are broken: 10 Hf–O. New ones: 8 Hf–O (1.96 to 2.83 Å). Its own record lists a doubt.", "r²SCAN": 0.0}, {"member": "point 1 of an evenly scattered sequence", "note": "In r²SCAN: The Ar hasn't left by the end, when it's 1.4 Å beneath the host's top, with 0.4 eV of kinetic energy. Once relaxed it lies 2.4 Å beneath the host's top, 2.49 Å from the nearest O. Nothing leaves within 385 fs. Once relaxed, atoms of the slab that have moved by over 1 Å: 4 O (the deepest began 3.5 Å beneath the host's top), of which 1 took a like atom's place. The furthest move is 3.02 Å. Bonds between its remaining atoms that are broken: 6 Hf–O. New ones: 6 Hf–O (2.04 to 2.30 Å)."}, {"member": "point 2 of an evenly scattered sequence", "note": "In r²SCAN: The Ar is reflected, and keeps 3.86 eV (7.7% of its energy). Nothing else leaves within 454 fs. Once relaxed, atoms of the slab that have moved by over 1 Å: 3 O (the deepest began 3.1 Å beneath the host's top), of which 1 took a like atom's place. The furthest move is 2.86 Å. Bonds between its remaining atoms that are broken: 5 Hf–O. New ones: 4 Hf–O (2.03 to 2.39 Å).", "r²SCAN": 7.7}]}, {"quantity": "the projectile's greatest depth beneath the host's highest atom, in Å", "methods_and_checks": ["Each value is from one trajectory of a neutral atom into a slab at rest, by Born–Oppenheimer dynamics in VASP in the functional that is named. It hasn't been checked against measurements."], "members": [{"member": "a point 0.1 Å from the highest Hf atom", "note": "Its own record lists a doubt.", "r²SCAN": -0.4}, {"member": "a point 0.1 Å from the highest atom, which is O", "r²SCAN": 0.05}, {"member": "a point 0.1 Å from the middle of the widest gap between the top atoms", "note": "Its own record lists a doubt.", "r²SCAN": 3.01}, {"member": "point 1 of an evenly scattered sequence", "r²SCAN": 2.99}, {"member": "point 2 of an evenly scattered sequence", "r²SCAN": 2.84}]}, {"quantity": "the greatest kinetic energy of any of the slab's atoms, in eV", "methods_and_checks": ["Each value is from one trajectory of a neutral atom into a slab at rest, by Born–Oppenheimer dynamics in VASP in the functional that is named. It hasn't been checked against measurements."], "members": [{"member": "a point 0.1 Å from the highest Hf atom", "note": "Its own record lists a doubt.", "r²SCAN": 24.76}, {"member": "a point 0.1 Å from the highest atom, which is O", "r²SCAN": 20.25}, {"member": "a point 0.1 Å from the middle of the widest gap between the top atoms", "note": "Its own record lists a doubt.", "r²SCAN": 15.14}, {"member": "point 1 of an evenly scattered sequence", "r²SCAN": 14.25}, {"member": "point 2 of an evenly scattered sequence", "r²SCAN": 13.49}]}, {"quantity": "the potential energy at the step with the greatest force on the projectile, in eV", "methods_and_checks": ["Single points in VASP on structures from one r²SCAN trajectory for each member, counted from the slab at rest and the projectile far away. All the methods share those structures, and what an impact leaves is partly chance, so their agreement doesn't make a jump between members a trend. No such energy has been checked against a measurement."], "members": [{"member": "a point 0.1 Å from the highest Hf atom", "note": "Its own record lists a doubt.", "r²SCAN": 41.36, "r²SCAN+rVV10": 41.19, "PBEsol": 40.24, "RPBE": 42.17}, {"member": "a point 0.1 Å from the highest atom, which is O", "r²SCAN": 23.24, "r²SCAN+rVV10": 23.03, "PBEsol": 22.05, "RPBE": 23.82}, {"member": "a point 0.1 Å from the middle of the widest gap between the top atoms", "note": "Its own record lists a doubt.", "r²SCAN": 22.0, "r²SCAN+rVV10": 21.75, "PBEsol": 20.72, "RPBE": 22.88}, {"member": "point 1 of an evenly scattered sequence", "r²SCAN": 21.4, "r²SCAN+rVV10": 21.17, "PBEsol": 20.22, "RPBE": 22.21}, {"member": "point 2 of an evenly scattered sequence", "r²SCAN": 22.6, "r²SCAN+rVV10": 22.34, "PBEsol": 21.42, "RPBE": 23.42}], "agreement": {"margin": 0.2, "all methods": {"on_each_member's_sign": {"agree": 5, "disagree": 0}, "on_each_pair's_order": {"disagree": 0}}, "r²SCAN+rVV10 against r²SCAN": {"on_each_member's_sign": {"agree": 5, "disagree": 0}, "on_each_pair's_order": {"disagree": 0}, "mean_difference": -0.224, "mean_absolute_difference_as_percent_of_the_mean_size": 0.9, "mean_absolute_difference_in_changes_between_members_as_percent_of_their_mean_size": 0.5}, "PBEsol against r²SCAN": {"on_each_member's_sign": {"agree": 5, "disagree": 0}, "on_each_pair's_order": {"disagree": 0}, "mean_difference": -1.19, "mean_absolute_difference_as_percent_of_the_mean_size": 4.6, "mean_absolute_difference_in_changes_between_members_as_percent_of_their_mean_size": 0.8}, "RPBE against r²SCAN": {"on_each_member's_sign": {"agree": 5, "disagree": 0}, "on_each_pair's_order": {"disagree": 0}, "mean_difference": 0.78, "mean_absolute_difference_as_percent_of_the_mean_size": 3.0, "mean_absolute_difference_in_changes_between_members_as_percent_of_their_mean_size": 1.5}}}, {"quantity": "the lasting energy of the relaxed slab and of all that left it, in eV", "methods_and_checks": ["Single points in VASP on structures from one r²SCAN trajectory for each member, counted from the slab at rest and the projectile far away. All the methods share those structures, and what an impact leaves is partly chance, so their agreement doesn't make a jump between members a trend. No such energy has been checked against a measurement. The periodic cells are small, which can change what leaves and the damage. Such cells were tested against much larger ones with Ar, on a learned potential. Where either cell lost an atom off its top, both lost as many in about 70%. The counts of broken bonds differed by 28% of their mean. Bonds are judged by distance."], "members": [{"member": "a point 0.1 Å from the highest Hf atom", "note": "No bond is left broken or new. Its own record lists a doubt."}, {"member": "a point 0.1 Å from the highest atom, which is O", "r²SCAN": 1.41, "r²SCAN+rVV10": 1.42, "PBEsol": 1.24, "RPBE": 1.19}, {"member": "a point 0.1 Å from the middle of the widest gap between the top atoms", "note": "Its own record lists a doubt.", "r²SCAN": 8.38, "r²SCAN+rVV10": 8.18, "PBEsol": 7.87, "RPBE": 8.54}, {"member": "point 1 of an evenly scattered sequence", "r²SCAN": 5.31, "r²SCAN+rVV10": 4.92, "PBEsol": 4.83, "RPBE": 6.31}, {"member": "point 2 of an evenly scattered sequence", "r²SCAN": 1.04, "r²SCAN+rVV10": 0.96, "PBEsol": 0.96, "RPBE": 1.13}], "agreement": {"margin": 0.3, "all methods": {"on_each_member's_sign": {"agree": 4, "disagree": 0}, "on_each_pair's_order": {"agree": 5, "disagree": 0, "too_close_to_tell": 1}}, "r²SCAN+rVV10 against r²SCAN": {"on_each_member's_sign": {"agree": 4, "disagree": 0}, "on_each_pair's_order": {"agree": 6, "disagree": 0}, "mean_difference": -0.165, "mean_absolute_difference_as_percent_of_the_mean_size": 4.2, "mean_absolute_difference_in_changes_between_members_as_percent_of_their_mean_size": 5.1}, "PBEsol against r²SCAN": {"on_each_member's_sign": {"agree": 4, "disagree": 0}, "on_each_pair's_order": {"agree": 5, "disagree": 0, "too_close_to_tell": 1}, "mean_difference": -0.31, "mean_absolute_difference_as_percent_of_the_mean_size": 7.7, "mean_absolute_difference_in_changes_between_members_as_percent_of_their_mean_size": 6.2}, "RPBE against r²SCAN": {"on_each_member's_sign": {"agree": 4, "disagree": 0}, "on_each_pair's_order": {"agree": 5, "disagree": 0, "too_close_to_tell": 1}, "mean_difference": 0.257, "mean_absolute_difference_as_percent_of_the_mean_size": 9.1, "mean_absolute_difference_in_changes_between_members_as_percent_of_their_mean_size": 14.4}}}]}